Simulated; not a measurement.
{"formula": "Ti2Mo5", "space_group": "R-3m", "property": "Bader charges", "method": {"name": "r²SCAN, with Bader's analysis of the density", "program": "our DFT code", "known_error": "In our tests on over 100 crystals, our DFT code's and VASP's mean charges of an element differed by 0.01 e in the median, and by about 0.3 e at most, in perchlorates, where our DFT code's match a calculation with all the electrons."}, "notes": ["Sites are numbered by element in the order of the structure's list, and are given only where an element's atoms differ by 0.05 e or more.", "A Bader charge is not an oxidation state: in a salt it's usually smaller, and in an alloy it also counts how the atoms share the space.", "Our own script averages the atoms' charges, and gives any maximum of the density on a bond between two like atoms of a non-metal or metalloid to those atoms.", "Electrons between the atoms, as in an electride, count as an atom's unless the density has a maximum there."], "values": {"mean_charges_e": {"Ti": 1.15, "Mo": -0.46}, "charges_of_unlike_sites_e": {"Mo1": -0.26, "Mo2": -0.51, "Mo3": -0.51}, "mean_basin_volumes_Å3": {"Ti": 10.2, "Mo": 17.8}}, "structure": {"cell": {"a": 4.44, "c": 19.21}, "sites": [["Ti", "6c", 0, 0, 0.4258], ["Mo", "3a", 0, 0, 0], ["Mo", "6c", 0, 0, 0.1464], ["Mo", "6c", 0, 0, 0.2847]], "relaxed_in": "r²SCAN", "starting_structure": "a guess, made by putting other elements into another crystal's structure, and relaxing or resizing it with learned potentials"}, "ground_state": {"method": "r²SCAN", "program": "our DFT code", "energy_above_hull_meV_per_atom": 17, "magnetic_order": "none"}, "run_times": {"this_property": ["Our DFT code, r²SCAN single point with Bader charges (7 atoms, 864 k-points): 23 s on 4 vCPUs (AMD EPYC)."]}}